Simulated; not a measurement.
{"reaction": "Rh(MeCp)(chd) + NH2 → Rh(cyclo[CH2CHCHCHCHCH])(MeCp) + NH3", "what": "Abstraction in the gas: NH2 takes H from C.", "abbreviations": {"MeCp": "methylcyclopentadienyl, C6H7", "chd": "1,3-cyclohexadiene, C6H8"}, "about": "One reaction of two uncharged molecules in the gas. The first is a precursor for atomic layer or chemical vapour deposition, a fragment of one or the product of its earlier exchanges, and the other a co-reactant, etchant, by-product or radical that it may meet. Such reactions run where doses overlap, and are only analogues of those on a surface. The reaction was listed by rule, so the same pair may react faster in another way, and its molecules may never have been made. Each is taken as a monomer, though some, such as BH3 and many of Al's, dimerise. Formulas show which atoms are joined, and no multiple bonds.", "method": {"program": "PySCF 2.15.1, in Gaussian basis sets with density fitting. Elements beyond Kr have scalar-relativistic core potentials, and lighter ones no relativity.", "search": "The learned potential OrbMol-v2 searched each molecule's shapes, conformers and spins. It sought the path from random guesses with the bonds half made, and by drawing the free molecules together, and followed each saddle down on both sides. Isomers of one complex are taken to interconvert freely.", "structures": "The lowest few forms of each molecule and the lowest path's saddles were relaxed in ωB97X-D3(BJ), in def2-TZVP with def2-SVP on C and H. So were that path's intermediates, and the reactants' complex and the deepest one where the potential binds them by over 34 kJ/mol, in one whole spin. That functional also gave the harmonic vibrations (by finite differences), the dipoles, the Mayer bond orders and the Hirshfeld charges, whose free atoms are spherical, spin-restricted Hartree–Fock ones.", "energies": "Single points on those structures in def2-TZVPD, with no counterpoise correction. ωB97M-V is the main method, and each molecule has the spin that is lowest in it. Open shells are unrestricted, and so is a singlet saddle, pair's complex or molecule with a partly filled d shell, where ωB97X-D3(BJ) finds that lower. Those states were tested for stability only in that functional, from which the others start. The d⁰ molecules of Cr, Ru and Os were tested too, unless a doubt says otherwise, but are taken as open shells only where all four functionals prefer that by 8 kJ/mol or more, since exact exchange favours it. Other singlet molecules are restricted and untested. r²SCAN has no exact exchange, and usually puts barriers too low. Spin–orbit coupling is left out, but for the levels of free O, OH and halogen atoms, which are from separate first-order PBE0 runs in our DFT code.", "thermal_terms": "Ideal gases at 1 bar, of rigid rotors with unscaled harmonic vibrations, each in one conformer. The entropy of modes under about 100 cm⁻¹ is damped by Grimme's formula. All the methods share these terms.", "rates": "Transition-state theory from the free reactants over each saddle, with Eckart's tunnelling. That is in series with their meeting, as hard spheres 5 Å across, and with the products' parting, by detailed balance with such a meeting (or for a single product, with its falling apart at kT/h). They're forward rates, in the limit of high pressure, with any complex in a steady state. An error of 10 kJ/mol changes one eightfold at 300 °C. The shared entropies' error can be tenfold too, and isn't in the spread.", "starts": "The second search also started from like pairs' saddles."}, "known_errors": ["Against measurements on small molecules, ωB97M-V missed three of our five marks. Its reaction enthalpies are off by 7 kJ/mol on average (8%) in 27 cases with no transition metal, which passed, and by 20 (24%) in 14 with one, which missed. Its 16 rates of abstraction are off threefold on average, which passed. Its 12 other rates are off twentyfold, and their changes between like cases by 106%, which missed. The worst are its only two of transition metals: Ti(NMe2)4 with NH3 is ten million times too slow, for no known reason, and Fe(CO)4 with H2, which changes spin, 20,000 times too fast. Its 20 activation energies are off by 7 kJ/mol (42%), which missed. In that order CCSD(T), which lacks that Ti case, is off by 6%, 16%, elevenfold, eightfold and 21%. Four more cases have no calculated rate. Nearly all the rates are of silanes and germanes, and none is of Mo, W, Ru, Rh or Ir, nor of an exchange between centres, a silylation, an addition to an oxo or a transfer of O.", "In 47 random cases with a rate, most of them small, a separate search from other random starts gave one over ten times higher in 1 (2%), by 300,000 times, and over ten times lower in 2.", "DFT refines only the potential's lowest saddle for a stage, unless that fails. "], "molecules": {"Rh(MeCp)(chd)": {"spin": "singlet", "reacting_bonds": ["C–H 1.11 Å, order 0.94"], "charges_e": ["Rh +0.33", "C -0.08"], "dipole_D": 0.48, "symmetry_number": 1}, "NH2": {"spin": "doublet", "dipole_D": 1.95, "symmetry_number": 2}, "Rh(cyclo[CH2CHCHCHCHCH])(MeCp)": {"spin": "doublet", "charges_e": ["Rh +0.30"], "dipole_D": 0.51, "symmetry_number": 1}, "NH3": {"spin": "singlet", "reacting_bonds": ["N–H 1.01 Å, order 1.00"], "charges_e": ["N -0.33"], "dipole_D": 1.7, "symmetry_number": 3}}, "reaction_enthalpy_at_298_K_kJ_mol": {"ωB97M-V": -108.9, "PW6B95-D3(BJ)": -110.9, "PBE0-D3(BJ)": -99.3, "r²SCAN-D4": -95.7, "range": "15.2 kJ/mol, 15% of their mean size", "signs": "agree"}, "of_which_zero_point_kJ_mol": 4.4, "reaction_entropy_at_298_K_J_mol_K": 12.4, "ωB97M-V_reaction_free_energy_at_1_bar_kJ_mol": {"100 °C": -113.4, "200 °C": -114.5, "300 °C": -115.6, "400 °C": -116.7}, "paths": [{"whole_spin": "doublet", "tries": 226, "path": "The lowest that one search found. A lower one may exist.", "another_search": "Those tries were in two searches, and the other's path is 0.9 powers of ten slower at 300 °C in ωB97M-V.", "stages": [{"saddle_between": "the reactants' complex and the products' complex, by descents on the potential, whose saddle is like this one", "imaginary_mode_cm-1": "1673i", "enthalpy_over_the_free_reactants_at_298_K_kJ_mol": {"ωB97M-V": -20.1, "PW6B95-D3(BJ)": -26.9, "PBE0-D3(BJ)": -36.9, "r²SCAN-D4": -49.8, "range": "29.7 kJ/mol, 89% of their mean size", "signs": "agree"}, "of_which_zero_point_kJ_mol": 4.4, "entropy_at_298_K_J_mol_K": -161.9, "parting": ["C–H 1.34 Å, order 0.57"], "forming": ["N–H 1.35 Å, order 0.39"], "other_bonds_between_the_two": ["Rh–N 2.05 Å, order 0.62"], "charge_on_the_first_reactants_atoms_e": 0.09, "spin_on_them": 0.88, "structure_Å": "Rh 0.00 0.00 0.00; C 0.55 3.02 1.21; H 0.71 3.59 2.14; H 1.35 3.29 0.51; H -0.41 3.35 0.78; C 0.55 1.55 1.49; C 1.66 0.66 1.38; H 2.66 0.93 1.04; C 1.21 -0.64 1.76; H 1.82 -1.55 1.76; C -0.14 -0.56 2.22; H -0.75 -1.38 2.60; C -0.56 0.78 2.00; H -1.55 1.18 2.22; C -1.58 1.06 -0.99; H -1.89 1.86 -0.31; C -2.53 0.03 -1.30; H -3.43 -0.08 -0.69; C -2.31 -0.81 -2.37; H -3.03 -1.61 -2.58; C -1.09 -0.78 -3.12; H -1.11 -1.30 -4.09; H -0.32 -1.44 -2.26; C -0.29 0.52 -3.09; H 0.76 0.32 -3.36; H -0.66 1.24 -3.85; C -0.37 1.19 -1.73; H 0.16 2.15 -1.64; N 0.58 -1.51 -1.26; H 1.46 -1.32 -1.73; H 0.68 -2.41 -0.80"}], "lowest_complexes_found": [{"what": "the reactants' complex", "enthalpy_over_the_free_reactants_at_298_K_kJ_mol": {"ωB97M-V": -89.2, "PW6B95-D3(BJ)": -83.8, "PBE0-D3(BJ)": -84.2, "r²SCAN-D4": -88.5, "range": "5.4 kJ/mol, 6% of their mean size", "signs": "agree"}, "entropy_at_298_K_J_mol_K": -145.4, "parting": ["C–H 1.10 Å, order 0.93"], "forming": ["N–H 2.61 Å, order 0.00"], "other_bonds_between_the_two": ["Rh–N 1.92 Å, order 0.90"], "charge_on_the_first_reactants_atoms_e": 0.19, "spin_on_them": 0.71}]}], "rates": {"°C": [100, 200, 300, 400], "log10_rate_constant_cm3_per_molecule_and_s": {"ωB97M-V": [-12.1, -12.4, -12.7, -12.8], "PW6B95-D3(BJ)": [-11.1, -11.7, -12.0, -12.3], "PBE0-D3(BJ)": [-9.8, -10.6, -11.1, -11.5], "r²SCAN-D4": [-9.3, -9.5, -10.0, -10.5], "range": [2.8, 2.9, 2.7, 2.3]}, "ωB97M-V_log10_chance_per_collision": [-2.8, -3.3, -3.5, -3.7], "ωB97M-V_limited_at_300_°C_by": "a saddle", "ωB97M-V_tunnelling_factor_at_the_highest_saddle": [1.0, 1.0, 1.0, 1.0]}, "doubts": ["Some of these results are doubtful; see the notes after them."], "notes_on_the_results": {"doubts": ["Its highest saddle lies below the free reactants in electronic energy, where transition-state theory overstates the rate. No barrier was sought on the way into the complex before it."]}, "run_times": ["search over shapes, conformers and spins, with the learned potential OrbMol-v2, 2 runs (27 to 28 atoms): 153 to 198 s each on 16 vCPUs (AMD EPYC, Intel Xeon).", "ωB97X-D3(BJ) relaxations and vibrations, and single points in four functionals, in PySCF, 2 runs (27 to 28 atoms): 5,480 to 13,975 s each on 8 vCPUs (AMD EPYC).", "search over shapes, conformers and spins, with the learned potential OrbMol-v2, 2 runs (3 to 4 atoms): 9 to 12 s each on 4 vCPUs (AMD EPYC).", "ωB97X-D3(BJ) relaxations and vibrations, and single points in four functionals, in PySCF, 2 runs (3 to 4 atoms): 12 to 16 s each on 4 vCPUs (AMD EPYC).", "search for a reaction's path, with the learned potential OrbMol-v2, 2 runs (31 atoms): 982 to 1,827 s each on 16 vCPUs (AMD EPYC, Intel Xeon).", "ωB97X-D3(BJ) saddle search and vibrations, and single points in four functionals, in PySCF, 2 runs (31 atoms): 6,619 to 7,614 s each on 16 vCPUs (AMD EPYC).", "ωB97X-D3(BJ) relaxation of a complex, its vibrations, and single points in four functionals, in PySCF, 2 runs (31 atoms): 5,851 to 6,566 s each on 16 vCPUs (AMD EPYC, Intel Xeon)."]}